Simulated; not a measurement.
{"subject": "Diffusion of S in place of Si, with one Si vacancy, along the coincidence interface of tetragonal MoSi2(110) with N-terminated TiN(111)", "series": ["Vacancies, alone or with a guest, diffusing along the coincidence interface of tetragonal MoSi2(110) with N-terminated TiN(111), in which the moving element changes", "Diffusion of S in place of Si, with one Si vacancy, along interfaces of MoSi2 (C11b), in which the liner or cap changes"], "method": "Plane-wave PAW r²SCAN, at a cutoff of 510 eV, with no spin–orbit coupling, zero-point energy, tunnelling or entropy. The periodic cell has 141 sites and one defect, 9.0 Å from its images. Its size is fixed, as are the atoms at its second interface, 14.2 Å away through the MoSi2 and 9.4 Å on the other side. The perfect crystal's cell has 81 sites, and meshes that are about as dense. The perfect crystal's lowest form was also relaxed in r²SCAN in a cell of 432 sites. That changes its lowest energy by -0.21 eV in r²SCAN, -0.15 eV in PBEsol and -0.17 eV in RPBE, and the segregation energies count from there. The perfect crystal's barriers are still the smaller cell's. A learned potential proposed the defect's forms and the hops between them, some of several atoms at once, from 4.5 Å into the MoSi2, where heights are negative, to 1.0 Å beyond the interface. The guest wasn't tried on the sites of the TiN or inside that, where it may lie lower. An optimiser of ours then relaxed on r²SCAN's forces the forms that might be lowest, and the forms and saddles of the lowest routes, aiming at 0.03 eV/Å, on 6 k-points and with a Gaussian smearing of 0.25 eV. Those runs had no spin. It passed by those of the host's hops that the potential, corrected by the case's DFT results, put about 0.3 eV or more under their route's top. Hops in which atoms pass from site to site in a ring round the cell, or that take an antisite about half its width from the rest of the defect, were left out. Each relaxed hop was traced from end to end, in steps that move no atom by more than about 1 Å, so a short one may have no points but its ends and its top. No frequencies were calculated. Each energy is a single point on 35 k-points, with a search for lower electronic states, extrapolated from a smearing of 0.15 eV. There the program solves a few k-points and interpolates to the rest, and the search's trials take a coarser mesh. The other methods are such single points on r²SCAN's deciding structures, on 35 k-points, scaled to their own volume of MoSi2: PBEsol (480 eV, lengths × 0.9978) and RPBE (480 eV, lengths × 1.0101). Lengths, charges and moments are r²SCAN's. A route is a chain of hops that carries S on without end, at least partly along the named direction, and its migration barrier is its highest point over that defect's lowest form. A guest and its vacancy or extra atom travel together, within about half the cell's width, so routes on which they part are left out. Of the host's atoms only Si was sent from site to site, so forms and routes with antisites weren't sought, though any that turned up count. They could raise or lower the barrier. Each migration barrier counts from the lowest state in its own cell, so where the interface binds the mover it can have a higher one than the crystal and still carry more.", "known_errors": "In random cases without a gap, a second search, twice as hard and on another potential, changed the easiest direction's value by 0.03 eV on average (2% of the mean value), and by over 0.1 eV in 4 of 32, and the other direction's by 0.02 eV on average (1% of the mean value), and by over 0.1 eV in 3 of 32. In tests, mostly of metals' grain boundaries, a new search in a cell of about twice the area changed the easiest direction's value by 0.15 eV on average (8% of the mean value), and by over 0.1 eV in 7 of 12, and the other direction's by 0.13 eV on average (6% of the mean value), and by over 0.1 eV in 3 of 11. One ordered boundary or interface at 0 K isn't a real one, which is more disordered and has many routes. In MoSi2 and WSi2 a defect's energy can converge slowly with the cell's size. So a weak binding's sign may differ at a lower coverage. ", "lab_check": "This sort missed its lab check, of activation energies along wires' interfaces. Differences between liners or caps were off by 0.39 eV, or 128% of their measured size. Real liners and caps are often amorphous, and ours are crystals.", "clean_interface": {"method": "r²SCAN", "surface_cells_of_wire_and_partner": [4, 9], "angle_between_their_shortest_lattice_vectors_deg": 0.1, "wire_strain_percent": 0, "partner_principal_strains_percent": [0.9, 0.6], "wire_thickness_A": 14.2, "partner_thickness_A": 9.4, "wire_atoms_in_a_full_layer": 12, "wire_atoms_added_at_the_interface": 6, "wires_outer_layers": [{"atoms": 6, "spacing_from_the_partners_first_layer_A": 0.97}, {"atoms": 12, "spacing_from_the_partners_first_layer_A": 3.25}], "pairs_across_the_interface": {"Mo-N": {"shortest_A": 2.11, "within_2.7_A": {"pairs_per_nm2": 8.5, "mean_A": 2.15}}, "Mo-Ti": {"shortest_A": 2.66, "within_3.77_A": {"pairs_per_nm2": 8.5, "mean_A": 2.81}}, "Si-N": {"shortest_A": 1.81, "within_2.18_A": {"pairs_per_nm2": 16.9, "mean_A": 1.86}}, "Si-Ti": {"shortest_A": 2.41, "within_3.25_A": {"pairs_per_nm2": 14.1, "mean_A": 2.8}}}, "work_of_separation_J_m2": 3.15, "parted_face": "The faces keep the interface's own arrangement or number of atoms, so they aren't both perfect.", "work_of_adhesion_against_a_perfect_face_J_m2": 2.27, "work_of_parting_one_layer_within_the_wire_J_m2": 4.23, "found_by": "learned potentials' searches over translations and the number of the wire's formula units, with the lowest forms relaxed in r²SCAN. The orientation and termination were chosen, and the interface was kept sharp."}, "in_the_perfect_crystal": [{"defect": "S in place of Si, with one Si vacancy", "searched": {"PET-MAD": {"starts": 42, "forms": 12, "paths": 19}, "r²SCAN": {"forms": 3, "paths": 2, "further_tops_looked_at": 1}}, "forms": [{"form": "A", "S": {"neighbours_A": {"Mo": [2.46, 2.46, 2.47, 2.47]}, "next_atom_beyond_those_A": 2.86, "Voronoi_volume_A3": 15.5, "from_the_nearest_Si_site_A": 0.34, "Bader_charge_e": -0.9}, "emptiest_Si_site_before_it_was_emptied": {"neighbours_A": {"Si": [2.58, 2.63, 2.63, 2.63, 2.63, 3.2, 3.2, 3.2, 3.2], "Mo": [2.6, 2.6, 2.6, 2.6, 2.62]}, "next_atom_beyond_those_A": 4.11, "Voronoi_volume_A3": 13.4}, "nearest_atom_to_that_site_now_A": 2.23, "S_to_that_A": 2.23, "over_the_lowest_form_eV": {"r²SCAN": 0.0}}, {"form": "B", "S": {"neighbours_A": {"Mo": [2.45, 2.56, 2.56, 2.63, 2.71], "Si": [2.66, 2.67, 2.67, 2.82, 3.07, 3.07]}, "next_atom_beyond_those_A": 3.33, "Voronoi_volume_A3": 15.0, "from_the_nearest_Si_site_A": 0.15, "Bader_charge_e": -0.87}, "emptiest_Si_site_before_it_was_emptied": {"neighbours_A": {"Si": [2.58, 2.63, 2.63, 2.63, 2.63, 3.2, 3.2, 3.2, 3.2], "Mo": [2.6, 2.6, 2.6, 2.6, 2.62]}, "next_atom_beyond_those_A": 4.11, "Voronoi_volume_A3": 13.4}, "nearest_atom_to_that_site_now_A": 2.43, "S_to_that_A": 2.5, "over_the_lowest_form_eV": {"r²SCAN": 0.4}}, {"form": "C", "S": {"neighbours_A": {"Mo": [2.51, 2.51, 2.55, 2.55, 2.68], "Si": [2.6, 2.69, 2.69, 2.76, 2.76]}, "next_atom_beyond_those_A": 3.22, "Voronoi_volume_A3": 13.7, "from_the_nearest_Si_site_A": 0.09, "Bader_charge_e": -0.92}, "emptiest_Si_site_before_it_was_emptied": {"neighbours_A": {"Si": [2.58, 2.63, 2.63, 2.63, 2.63, 3.2, 3.2, 3.2, 3.2], "Mo": [2.6, 2.6, 2.6, 2.6, 2.62]}, "next_atom_beyond_those_A": 4.11, "Voronoi_volume_A3": 13.4}, "nearest_atom_to_that_site_now_A": 2.45, "S_to_that_A": 3.15, "over_the_lowest_form_eV": {"r²SCAN": 0.49}}], "main_hops": [{"hop": 1, "between_forms": ["B", "B"], "atoms_that_move_A": [["S", 2.37]], "S_at_the_top": {"neighbours_A": {"Mo": [2.32, 2.37, 2.62], "Si": [2.38, 2.49]}, "next_atom_beyond_those_A": 2.94, "Voronoi_volume_A3": 16.4, "Bader_charge_e": -0.92}, "top_over_its_two_ends_eV": {"r²SCAN": [0.71, 0.71]}, "top_over_the_lowest_form_eV": {"r²SCAN": 1.1}}, {"hop": 2, "between_forms": ["B", "C"], "atoms_that_move_A": [["Si", 2.46]], "Si_at_the_top": {"neighbours_A": {"Si": [2.36, 2.39], "Mo": [2.38, 2.39]}, "next_atom_beyond_those_A": 2.88, "Voronoi_volume_A3": 16.5, "Bader_charge_e": 0.03}, "top_over_its_two_ends_eV": {"r²SCAN": [0.75, 0.66]}, "top_over_the_lowest_form_eV": {"r²SCAN": 1.15}}], "lowest_route_in_any_direction": {"hops_in_a_repeat": 10, "repeat_A": 4.53, "highest_hop": 2, "migration_barrier_eV": {"r²SCAN": 1.15, "PBEsol": 1.12, "RPBE": 1.05}}}], "at_the_interface": [{"defect": "S in place of Si, with one Si vacancy", "searched": {"PET-MAD": {"starts": 233, "forms": 286, "paths": 567}, "r²SCAN": {"forms": 29, "paths": 17, "further_tops_looked_at": 61}}, "forms": [{"form": "A", "S": {"height_A": -1.66, "neighbours_A": {"Mo": [2.33, 2.34, 2.44, 2.6]}, "next_atom_beyond_those_A": 3.14, "Voronoi_volume_A3": 18.4, "from_the_nearest_Si_site_A": 1.12, "Bader_charge_e": -0.89}, "emptiest_Si_site_before_it_was_emptied": {"height_A": -2.0, "neighbours_A": {"Si": [2.54, 2.59, 2.61, 2.64], "Mo": [2.57, 2.61, 2.61, 2.62]}, "next_atom_beyond_those_A": 3.19, "Voronoi_volume_A3": 15.6}, "nearest_atom_to_that_site_now_A": 1.53, "S_to_that_A": 1.53, "over_the_lowest_form_eV": {"r²SCAN": 0.0}}, {"form": "B", "S": {"height_A": -1.64, "neighbours_A": {"Mo": [2.33, 2.35, 2.52, 2.6]}, "next_atom_beyond_those_A": 3.16, "Voronoi_volume_A3": 19.0, "from_the_nearest_Si_site_A": 1.14, "Bader_charge_e": -0.89}, "emptiest_Si_site_before_it_was_emptied": {"height_A": -2.0, "neighbours_A": {"Si": [2.54, 2.59, 2.61, 2.64], "Mo": [2.57, 2.61, 2.61, 2.62]}, "next_atom_beyond_those_A": 3.19, "Voronoi_volume_A3": 15.6}, "nearest_atom_to_that_site_now_A": 1.5, "S_to_that_A": 1.5, "over_the_lowest_form_eV": {"r²SCAN": 0.01}}, {"form": "C", "S": {"height_A": -1.9, "neighbours_A": {"Mo": [2.52, 2.55, 2.6, 2.64], "Si": [2.6, 2.72, 2.73, 2.77]}, "next_atom_beyond_those_A": 3.26, "Voronoi_volume_A3": 17.0, "from_the_nearest_Si_site_A": 0.15, "Bader_charge_e": -0.79}, "emptiest_Si_site_before_it_was_emptied": {"height_A": 0.32, "neighbours_A": {"N": [1.81, 1.86, 1.87]}, "next_atom_beyond_those_A": 2.48, "Voronoi_volume_A3": 11.9}, "nearest_atom_to_that_site_now_A": 1.83, "S_to_that_A": 3.21, "over_the_lowest_form_eV": {"r²SCAN": 0.34}}, {"form": "D", "S": {"height_A": -2.15, "neighbours_A": {"Mo": [2.47, 2.47, 2.52, 2.58], "Si": [2.52, 2.76, 2.77, 2.99, 3.05, 3.06, 3.1, 3.17]}, "next_atom_beyond_those_A": 3.61, "Voronoi_volume_A3": 15.8, "from_the_nearest_Si_site_A": 0.13, "Bader_charge_e": -0.87}, "emptiest_Si_site_before_it_was_emptied": {"height_A": -2.0, "neighbours_A": {"Si": [2.54, 2.59, 2.61, 2.64], "Mo": [2.57, 2.61, 2.61, 2.62]}, "next_atom_beyond_those_A": 3.19, "Voronoi_volume_A3": 15.6}, "nearest_atom_to_that_site_now_A": 2.44, "S_to_that_A": 2.56, "over_the_lowest_form_eV": {"r²SCAN": 1.06}}, {"form": "E", "S": {"height_A": -2.11, "neighbours_A": {"Mo": [2.48, 2.48, 2.53, 2.58], "Si": [2.52, 2.75, 2.78, 2.96, 3.04, 3.05]}, "next_atom_beyond_those_A": 3.2, "Voronoi_volume_A3": 15.6, "from_the_nearest_Si_site_A": 0.09, "Bader_charge_e": -0.86}, "emptiest_Si_site_before_it_was_emptied": {"height_A": 0.32, "neighbours_A": {"N": [1.83, 1.83, 1.84]}, "next_atom_beyond_those_A": 2.43, "Voronoi_volume_A3": 11.6}, "nearest_atom_to_that_site_now_A": 1.99, "S_to_that_A": 3.0, "host_atoms_well_off_their_sites": 1, "over_the_lowest_form_eV": {"r²SCAN": 1.48}}, {"form": "F", "S": {"height_A": -1.62, "neighbours_A": {"Mo": [2.36, 2.36, 2.43, 2.6], "Si": [2.86]}, "next_atom_beyond_those_A": 3.16, "Voronoi_volume_A3": 18.8, "from_the_nearest_Si_site_A": 1.1, "Bader_charge_e": -0.88, "moment_muB": 0.01}, "emptiest_Si_site_before_it_was_emptied": {"height_A": 0.32, "neighbours_A": {"N": [1.81, 1.86, 1.87]}, "next_atom_beyond_those_A": 2.48, "Voronoi_volume_A3": 11.9}, "nearest_atom_to_that_site_now_A": 1.83, "S_to_that_A": 4.18, "host_atoms_well_off_their_sites": 2, "over_the_lowest_form_eV": {"r²SCAN": 1.6}}], "main_hops": [{"hop": 1, "between_forms": ["F", "C"], "atoms_that_move_A": [["Si", 2.42], ["S", 1.52]], "S_at_the_top": {"height_A": -1.83, "neighbours_A": {"Mo": [2.41, 2.41, 2.45], "Si": [2.46]}, "next_atom_beyond_those_A": 3.01, "Voronoi_volume_A3": 18.2, "Bader_charge_e": -0.84}, "top_over_its_two_ends_eV": {"r²SCAN": [0.11, 1.37]}, "top_over_the_lowest_form_eV": {"r²SCAN": 1.71}}, {"hop": 2, "between_forms": ["one that isn't listed", "one that isn't listed"], "atoms_that_move_A": [["Si", 3.23], ["Si", 2.08]], "Si_at_the_top": {"height_A": -0.24, "neighbours_A": {"N": [1.71]}, "next_atom_beyond_those_A": 2.29, "Voronoi_volume_A3": 15.8, "Bader_charge_e": 0.97, "moment_muB": 0.0}, "top_over_the_lowest_form_eV": {"r²SCAN": 1.87}}, {"hop": 3, "between_forms": ["E", "D"], "atoms_that_move_A": [["Si", 2.29]], "Si_at_the_top": {"height_A": -0.16, "neighbours_A": {"N": [1.73]}, "next_atom_beyond_those_A": 2.35, "Voronoi_volume_A3": 15.6, "Bader_charge_e": 1.05}, "top_over_its_two_ends_eV": {"r²SCAN": [0.41, 0.82]}, "top_over_the_lowest_form_eV": {"r²SCAN": 1.88}}, {"hop": 4, "between_forms": ["F", "one that isn't listed"], "atoms_that_move_A": [["Si", 1.48], ["Si", 0.82]], "Si_at_the_top": {"height_A": -0.02, "neighbours_A": {"N": [1.65]}, "next_atom_beyond_those_A": 2.27, "Voronoi_volume_A3": 14.6, "Bader_charge_e": 1.3, "moment_muB": -0.0}, "top_over_the_lowest_form_eV": {"r²SCAN": 1.9}}], "lowest_route_along_[-111]": {"hops_in_a_repeat": 34, "repeat_A": {"[-111]": 4.54, "the normal to [-111]": 7.84}, "highest_hop": 4, "migration_barrier_eV": {"r²SCAN": 1.9, "PBEsol": 1.82, "RPBE": 1.66}}, "lowest_route_along_the_normal_to_[-111]": {"hops_in_a_repeat": 34, "repeat_A": {"[-111]": 4.54, "the normal to [-111]": 7.84}, "highest_hop": 4, "migration_barrier_eV": {"r²SCAN": 1.9, "PBEsol": 1.82, "RPBE": 1.66}}}], "result": {"in the perfect crystal": {"migration_barrier_eV": {"r²SCAN": 1.15, "PBEsol": 1.12, "RPBE": 1.05}}, "along [-111]": {"migration_barrier_eV": {"r²SCAN": 1.9, "PBEsol": 1.82, "RPBE": 1.66}}, "along the normal to [-111]": {"migration_barrier_eV": {"r²SCAN": 1.9, "PBEsol": 1.82, "RPBE": 1.66}}, "segregation_energy_eV_negative_if_bound": {"r²SCAN": -1.46, "PBEsol": -1.22, "RPBE": -1.35}, "easiest_top_over_the_lowest_state_in_the_perfect_crystal_eV": {"r²SCAN": 0.44, "PBEsol": 0.6, "RPBE": 0.3}, "easiest_direction_less_the_perfect_crystal_eV": {"r²SCAN": 0.75, "PBEsol": 0.7, "RPBE": 0.61}, "agreement": "The methods agree on the sign. In r²SCAN, PBEsol and RPBE the migration barrier is higher along the interface. They span 0.14 eV, or 19% of the largest.", "with_the_segregation_energy_counted": {"about": "That difference plus the segregation energy is the change in the activation energy of the flux that this defect carries, while it's dilute and in equilibrium with the perfect crystal. A strongly bound one soon fills its sites, and then gains less. Another defect may carry more.", "easiest_direction_less_the_perfect_crystal_eV": {"r²SCAN": -0.71, "PBEsol": -0.52, "RPBE": -0.74}, "agreement": "The methods agree on the sign. In r²SCAN, PBEsol and RPBE that flux has a lower activation energy along the interface. They span 0.22 eV, or 30% of the largest."}, "log10_rates": {"about": "The common logarithm of (kT/h) exp(−E/kT), per second, with that migration barrier as E. The prefactor is assumed, and entropies and correlation are left out, so it may be off by a few powers of ten. It's for a defect that is already there.", "at_100_C": {"easiest direction": {"r²SCAN": -12.8, "PBEsol": -11.7, "RPBE": -9.5, "spread": 3.3}, "perfect crystal": {"r²SCAN": -2.6, "PBEsol": -2.2, "RPBE": -1.3, "spread": 1.3}}, "at_400_C": {"easiest direction": {"r²SCAN": -1.1, "PBEsol": -0.5, "RPBE": 0.7, "spread": 1.8}, "perfect crystal": {"r²SCAN": 4.5, "PBEsol": 4.8, "RPBE": 5.3, "spread": 0.8}}}}, "structures": {"of": "S in place of Si, with one Si vacancy, at the interface, relaxed in r²SCAN", "cell_A": [[9.0347, 0.0, 0.0], [4.4959, 7.8367, 0.0], [1.022, 0.5919, 23.6454]], "interface_at_z_A": 11.82, "symbols": "Mo Mo Mo Mo Ti Ti Ti Ti Ti Ti Ti Ti Ti N N N N N N N N N Si Si Si Si Si Si Si Si Mo Mo Mo Mo Mo Mo Mo Mo Mo Mo Mo Mo Mo Mo Mo Mo Mo Mo Mo Mo N N N N N N N N N Ti Ti Ti Ti Ti Ti Ti Ti Ti N N N N N N N N N Ti Ti Ti Ti Ti Ti Ti Ti Ti N N N N N N N N N Mo Mo Si Si Si Si Si Si Si Si Si Si Si Si Si Si Si Si Si Si Si Si Si Si Si Si Si Si Si Si Si Si Si Si Si Si Si Si Si Si Si Si Si Si S", "lowest_form_A": [[4.51, 1.83, 22.25], [9.05, 1.76, 21.85], [6.72, 5.64, 22.26], [11.35, 5.63, 22.25], [7.48, 6.09, 19.26], [4.51, 0.9, 19.25], [5.97, 3.5, 19.18], [10.53, 6.09, 19.25], [7.52, 0.87, 19.2], [9.01, 3.48, 19.15], [4.49, 6.07, 19.18], [1.48, 0.88, 19.15], [2.99, 3.49, 19.2], [9.01, 5.1, 20.23], [10.59, 7.89, 20.31], [7.52, 2.63, 20.37], [12.02, 5.24, 20.22], [13.54, 7.84, 20.37], [10.52, 2.62, 20.31], [6.03, 5.24, 20.21], [7.39, 7.9, 20.23], [4.51, 2.61, 20.22], [6.8, 3.04, 22.03], [4.54, 4.38, 22.4], [11.23, 3.02, 22.0], [9.05, 4.55, 21.96], [8.98, 6.95, 22.47], [6.93, 8.21, 21.96], [13.53, 7.01, 22.03], [11.17, 8.22, 22.04], [9.14, 7.06, 0.82], [4.59, 7.06, 0.75], [6.87, 3.12, 0.75], [2.33, 3.12, 0.82], [10.24, 5.11, 3.05], [5.72, 5.1, 3.05], [8.0, 1.18, 3.03], [3.48, 1.18, 3.05], [2.33, 3.15, 5.3], [6.85, 3.15, 5.3], [4.58, 7.08, 5.3], [9.1, 7.08, 5.3], [3.44, 1.2, 7.57], [7.99, 1.22, 7.57], [5.7, 5.12, 7.54], [10.23, 5.13, 7.55], [9.11, 7.13, 9.7], [4.53, 7.01, 9.81], [6.89, 3.26, 9.81], [2.28, 3.24, 9.83], [4.53, 2.82, 12.94], [5.87, 5.15, 13.0], [7.64, 7.75, 13.06], [7.35, 2.69, 13.09], [9.05, 5.32, 13.05], [10.4, 7.73, 13.2], [10.75, 2.69, 13.02], [12.21, 5.17, 12.99], [13.58, 7.65, 13.12], [3.06, 1.66, 14.25], [4.53, 4.36, 14.46], [6.12, 6.99, 14.25], [6.03, 1.65, 14.22], [7.59, 4.39, 14.28], [9.01, 6.92, 14.54], [9.05, 1.71, 14.06], [10.5, 4.39, 14.3], [11.95, 7.0, 14.23], [4.52, 0.89, 15.53], [6.02, 3.47, 15.51], [7.48, 6.07, 15.56], [7.54, 0.86, 15.42], [9.03, 3.46, 15.46], [10.56, 6.07, 15.54], [1.51, 0.87, 15.43], [3.01, 3.47, 15.5], [4.51, 6.08, 15.52], [7.52, 7.82, 16.75], [4.51, 2.6, 16.74], [6.05, 5.23, 16.73], [10.5, 7.82, 16.75], [7.51, 2.59, 16.66], [9.03, 5.23, 16.76], [13.52, 7.82, 16.66], [10.55, 2.6, 16.65], [12.02, 5.22, 16.74], [9.02, 6.96, 18.0], [6.04, 1.74, 17.94], [7.52, 4.33, 17.93], [12.04, 6.98, 17.94], [9.02, 1.73, 17.92], [10.53, 4.33, 17.94], [5.99, 6.98, 17.93], [2.99, 1.74, 17.93], [4.5, 4.35, 17.96], [9.02, 3.37, 12.01], [1.49, 0.84, 11.8], [6.9, 0.54, 0.73], [4.61, 1.82, 0.78], [2.35, 0.55, 0.78], [9.1, 1.81, 0.67], [9.14, 4.42, 0.78], [6.83, 5.73, 0.87], [4.62, 4.45, 0.83], [11.37, 5.75, 0.78], [12.51, 6.42, 3.03], [10.23, 7.72, 3.06], [8.0, 6.42, 3.07], [5.7, 7.72, 3.05], [10.25, 2.49, 3.05], [7.98, 3.78, 3.05], [5.75, 2.5, 3.04], [3.45, 3.78, 3.06], [4.6, 4.46, 5.33], [11.35, 5.76, 5.31], [9.12, 4.47, 5.32], [6.83, 5.76, 5.32], [2.35, 0.55, 5.35], [9.1, 1.84, 5.32], [6.87, 0.56, 5.31], [4.59, 1.85, 5.34], [5.7, 2.51, 7.68], [3.43, 3.8, 7.62], [10.22, 2.52, 7.61], [7.97, 3.83, 7.59], [7.96, 6.44, 7.57], [5.7, 7.73, 7.63], [12.49, 6.42, 7.58], [10.24, 7.77, 7.58], [6.81, 0.62, 9.84], [9.04, 1.78, 9.93], [9.05, 4.62, 9.84], [6.81, 5.86, 9.79], [4.6, 4.41, 9.78], [11.34, 5.83, 9.83], [4.53, 6.15, 12.13], [9.14, 6.95, 12.13], [3.06, 3.58, 12.13], [6.04, 3.52, 12.11], [3.27, 1.14, 10.16]], "top_of_the_easiest_route_A": [[4.51, 1.83, 22.25], [9.05, 1.76, 21.85], [6.72, 5.64, 22.26], [11.35, 5.63, 22.25], [7.48, 6.09, 19.26], [4.51, 0.9, 19.25], [5.97, 3.5, 19.18], [10.53, 6.09, 19.25], [7.52, 0.87, 19.2], [9.01, 3.48, 19.15], [4.49, 6.07, 19.18], [1.48, 0.88, 19.15], [2.99, 3.49, 19.2], [9.01, 5.1, 20.23], [10.59, 7.89, 20.31], [7.52, 2.63, 20.37], [12.02, 5.24, 20.22], [13.54, 7.84, 20.37], [10.52, 2.62, 20.31], [6.03, 5.24, 20.21], [7.39, 7.9, 20.23], [4.51, 2.61, 20.22], [6.8, 3.04, 22.03], [4.54, 4.38, 22.4], [11.23, 3.02, 22.0], [9.05, 4.55, 21.96], [8.98, 6.95, 22.47], [6.93, 8.21, 21.96], [13.53, 7.01, 22.03], [11.17, 8.22, 22.04], [9.14, 7.05, 0.82], [4.6, 7.05, 0.75], [6.88, 3.11, 0.75], [2.34, 3.11, 0.82], [10.26, 5.08, 3.05], [5.74, 5.08, 3.05], [8.01, 1.16, 3.03], [3.5, 1.16, 3.06], [2.36, 3.12, 5.31], [6.87, 3.12, 5.31], [4.61, 7.04, 5.3], [9.13, 7.05, 5.3], [3.46, 1.15, 7.59], [8.02, 1.17, 7.55], [5.74, 5.08, 7.56], [10.26, 5.09, 7.54], [9.18, 7.04, 9.69], [4.55, 6.96, 9.79], [6.97, 3.19, 9.84], [2.33, 3.18, 9.83], [4.38, 2.72, 13.14], [6.02, 5.43, 13.04], [7.46, 7.69, 13.08], [7.45, 2.62, 13.04], [8.89, 5.29, 12.97], [10.53, 7.77, 13.21], [10.7, 2.73, 13.05], [12.28, 5.18, 12.95], [13.57, 7.73, 13.14], [3.02, 1.67, 14.21], [4.56, 4.34, 14.38], [6.01, 7.0, 14.45], [6.07, 1.84, 14.07], [7.51, 4.31, 14.29], [8.96, 6.96, 14.39], [9.04, 1.72, 14.14], [10.49, 4.38, 14.32], [12.03, 7.01, 14.34], [4.49, 0.88, 15.49], [6.01, 3.46, 15.48], [7.51, 6.08, 15.56], [7.51, 0.88, 15.45], [9.02, 3.48, 15.46], [10.53, 6.09, 15.5], [1.49, 0.9, 15.51], [3.0, 3.5, 15.49], [4.49, 6.09, 15.54], [7.5, 7.84, 16.77], [4.5, 2.59, 16.7], [6.03, 5.22, 16.72], [10.49, 7.81, 16.72], [7.51, 2.59, 16.66], [9.02, 5.26, 16.73], [13.52, 7.84, 16.72], [10.53, 2.61, 16.68], [12.03, 5.25, 16.74], [9.01, 6.98, 17.98], [6.02, 1.74, 17.93], [7.52, 4.34, 17.93], [12.01, 6.99, 17.95], [9.01, 1.75, 17.94], [10.52, 4.35, 17.93], [5.99, 6.97, 17.94], [2.99, 1.75, 17.93], [4.5, 4.35, 17.96], [8.97, 3.32, 11.99], [1.49, 0.99, 11.8], [6.91, 0.53, 0.73], [4.62, 1.8, 0.78], [2.36, 0.54, 0.78], [9.1, 1.8, 0.67], [9.15, 4.4, 0.78], [6.84, 5.72, 0.87], [4.63, 4.44, 0.83], [11.38, 5.74, 0.78], [12.53, 6.4, 3.03], [10.25, 7.69, 3.06], [8.02, 6.4, 3.06], [5.72, 7.69, 3.04], [10.27, 2.47, 3.05], [7.99, 3.76, 3.04], [5.77, 2.47, 3.03], [3.46, 3.76, 3.06], [4.62, 4.42, 5.34], [11.38, 5.73, 5.3], [9.14, 4.43, 5.31], [6.85, 5.73, 5.31], [2.38, 0.52, 5.35], [9.13, 1.81, 5.31], [6.9, 0.52, 5.3], [4.62, 1.82, 5.34], [5.74, 2.47, 7.72], [3.48, 3.76, 7.62], [10.24, 2.47, 7.6], [7.99, 3.77, 7.6], [7.98, 6.38, 7.55], [5.72, 7.69, 7.62], [12.52, 6.39, 7.56], [10.27, 7.72, 7.56], [6.86, 0.57, 9.76], [2.99, -1.7, 12.15], [9.08, 1.71, 9.91], [9.12, 4.52, 9.76], [6.85, 5.76, 9.88], [4.67, 4.32, 9.8], [11.45, 5.71, 9.8], [4.57, 6.21, 12.14], [10.03, 7.07, 11.8], [3.15, 3.54, 12.15], [3.18, 0.98, 10.1]]}, "run_times": ["search for forms and paths on the learned potential PET-MAD (140 atoms): 4,957 s on 16 vCPUs (AMD EPYC).", "r²SCAN relaxations of forms, paths and saddles in the DFT code, 17 runs (140 atoms): 11 to 338 s each on one H100.", "force constants on the learned potential PET-MAD, from which DFT's optimiser starts, 12 runs (140 atoms): 33 to 226 s each on 8 vCPUs (AMD EPYC, Intel Xeon).", "search for forms and paths on the learned potential PET-MAD, 17 runs (80 to 140 atoms): 4 to 2,694 s each on 8 vCPUs (AMD EPYC, Intel Xeon).", "r²SCAN single point, with a search for lower electronic states, in the DFT code, 12 runs (140 to 432 atoms): 41 to 73 s each on one H100.", "PBEsol stresses of the perfect crystal, for its lattice, in the DFT code (3 atoms): 20 s on 16 vCPUs (AMD EPYC).", "PBEsol single point, with a search for lower electronic states, in the DFT code, 6 runs (140 to 432 atoms): 21 to 35 s each on one H100.", "RPBE stresses of the perfect crystal, for its lattice, in the DFT code (3 atoms): 19 s on 16 vCPUs (AMD EPYC).", "RPBE single point, with a search for lower electronic states, in the DFT code, 6 runs (140 to 432 atoms): 21 to 47 s each on one H100.", "r²SCAN single point, with a search for lower electronic states, in the DFT code (141 atoms): 39 s on one H200.", "PBEsol single point, with a search for lower electronic states, in the DFT code (141 atoms): 22 s on one H200.", "RPBE single point, with a search for lower electronic states, in the DFT code (141 atoms): 22 s on one H200.", "r²SCAN relaxations of forms, paths and saddles in the DFT code, 6 runs (80 atoms): 64 to 1,929 s each on 8 vCPUs (AMD EPYC, Intel Xeon).", "r²SCAN single point, with a search for lower electronic states, in the DFT code, 8 runs (80 to 81 atoms): 231 to 1,384 s each on 8 vCPUs (AMD EPYC, Intel Xeon).", "PBEsol single point, with a search for lower electronic states, in the DFT code, 6 runs (80 to 81 atoms): 78 to 331 s each on 8 vCPUs (AMD EPYC, Intel Xeon).", "RPBE single point, with a search for lower electronic states, in the DFT code, 6 runs (80 to 81 atoms): 89 to 334 s each on 8 vCPUs (AMD EPYC, Intel Xeon).", "r²SCAN relaxation (80 atoms): 58 s on 8 vCPUs (AMD EPYC).", "rev-vdW-DF2 stresses of the perfect crystal, for its lattice, in the DFT code (3 atoms): 36 s on 16 vCPUs (Intel Xeon).", "rev-vdW-DF2 single point, with a search for lower electronic states, in the DFT code, 2 runs (80 to 81 atoms): 112 to 144 s each on 8 vCPUs (AMD EPYC, Intel Xeon).", "r²SCAN relaxation (431 atoms): 15 s on one H100.", "rev-vdW-DF2 single point, with a search for lower electronic states, in the DFT code, 2 runs (431 to 432 atoms): 26 to 34 s each on one H100."]}